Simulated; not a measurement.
{"reaction": "MoH2Cp2 + CH3CH(CH3)OH → MoH(CH3CH(CH3)O)Cp2 + H2", "what": "Protolysis in the gas: the CH3CH(CH3)O of CH3CH(CH3)OH takes the place of H on Mo, and that leaves with its H.", "abbreviations": {"Cp": "cyclopentadienyl, C5H5", "CH3CH(CH3)O": "isopropoxide"}, "about": "One reaction of two uncharged molecules in the gas. The first is a precursor for atomic layer or chemical vapour deposition, a fragment of one or the product of its earlier exchanges, and the other a co-reactant, etchant, by-product or radical that it may meet. Such reactions run where doses overlap, and are only analogues of those on a surface. The reaction was listed by rule, so the same pair may react faster in another way, and its molecules may never have been made. Each is taken as a monomer, though some, such as BH3 and many of Al's, dimerise. Formulas show which atoms are joined, and no multiple bonds.", "method": {"program": "PySCF 2.15.1, in Gaussian basis sets with density fitting. Elements beyond Kr have scalar-relativistic core potentials, and lighter ones no relativity.", "search": "The learned potential OrbMol-v2 searched each molecule's shapes, conformers and spins. It sought the path from random guesses with the bonds half made, and by drawing the free molecules together, and followed each saddle down on both sides. Isomers of one complex are taken to interconvert freely.", "structures": "The lowest few forms of each molecule and the lowest path's saddles were relaxed in ωB97X-D3(BJ), in def2-TZVP with def2-SVP on C and H. So were that path's intermediates, and the reactants' complex and the deepest one where the potential binds them by over 34 kJ/mol, in one whole spin. That functional also gave the harmonic vibrations (by finite differences), the dipoles, the Mayer bond orders and the Hirshfeld charges, whose free atoms are spherical, spin-restricted Hartree–Fock ones.", "energies": "Single points on those structures in def2-TZVPD, with no counterpoise correction. ωB97M-V is the main method, and each molecule has the spin that is lowest in it. Open shells are unrestricted, and so is a singlet saddle, pair's complex or molecule with a partly filled d shell, where ωB97X-D3(BJ) finds that lower. Those states were tested for stability only in that functional, from which the others start. The d⁰ molecules of Cr, Ru and Os were tested too, unless a doubt says otherwise, but are taken as open shells only where all four functionals prefer that by 8 kJ/mol or more, since exact exchange favours it. Other singlet molecules are restricted and untested. r²SCAN has no exact exchange, and usually puts barriers too low. Spin–orbit coupling is left out, but for the levels of free O, OH and halogen atoms, which are from separate first-order PBE0 runs in our DFT code.", "thermal_terms": "Ideal gases at 1 bar, of rigid rotors with unscaled harmonic vibrations, each in one conformer. The entropy of modes under about 100 cm⁻¹ is damped by Grimme's formula. All the methods share these terms.", "rates": "Transition-state theory from the free reactants over each saddle, with Eckart's tunnelling. That is in series with their meeting, as hard spheres 5 Å across, and with the products' parting, by detailed balance with such a meeting (or for a single product, with its falling apart at kT/h). They're forward rates, in the limit of high pressure, with any complex in a steady state. An error of 10 kJ/mol changes one eightfold at 300 °C. The shared entropies' error can be tenfold too, and isn't in the spread."}, "known_errors": ["Against measurements on small molecules, ωB97M-V missed three of our five marks. Its reaction enthalpies are off by 7 kJ/mol on average (8%) in 27 cases with no transition metal, which passed, and by 20 (24%) in 14 with one, which missed. Its 16 rates of abstraction are off threefold on average, which passed. Its 12 other rates are off twentyfold, and their changes between like cases by 106%, which missed. The worst are its only two of transition metals: Ti(NMe2)4 with NH3 is ten million times too slow, for no known reason, and Fe(CO)4 with H2, which changes spin, 20,000 times too fast. Its 20 activation energies are off by 7 kJ/mol (42%), which missed. In that order CCSD(T), which lacks that Ti case, is off by 6%, 16%, elevenfold, eightfold and 21%. Four more cases have no calculated rate. Nearly all the rates are of silanes and germanes, and none is of Mo, W, Ru, Rh or Ir, nor of an exchange between centres, a silylation, an addition to an oxo or a transfer of O.", "In 47 random cases with a rate, most of them small, a separate search from other random starts gave one over ten times higher in 1 (2%), by 300,000 times, and over ten times lower in 2.", "DFT refines only the potential's lowest saddle for a stage, unless that fails. "], "molecules": {"MoH2Cp2": {"spin": "singlet", "reacting_bonds": ["Mo–H 1.67 Å, order 0.84"], "charges_e": ["Mo +0.35"], "dipole_D": 1.38, "symmetry_number": 2}, "CH3CH(CH3)OH": {"spin": "singlet", "reacting_bonds": ["H–O 0.96 Å, order 0.98"], "dipole_D": 1.7, "symmetry_number": 1}, "MoH(CH3CH(CH3)O)Cp2": {"spin": "singlet", "reacting_bonds": ["Mo–O 2.03 Å, order 0.75"], "charges_e": ["Mo +0.49"], "dipole_D": 2.68, "symmetry_number": 1}, "H2": {"spin": "singlet", "reacting_bonds": ["H–H 0.76 Å, order 1.00"], "dipole_D": 0.0, "symmetry_number": 2}}, "reaction_enthalpy_at_298_K_kJ_mol": {"ωB97M-V": 29.3, "PW6B95-D3(BJ)": 23.2, "PBE0-D3(BJ)": 35.9, "r²SCAN-D4": 14.6, "range": "21.3 kJ/mol, 83% of their mean size", "signs": "agree"}, "of_which_zero_point_kJ_mol": -18.6, "reaction_entropy_at_298_K_J_mol_K": -63.1, "ωB97M-V_reaction_free_energy_at_1_bar_kJ_mol": {"100 °C": 53.4, "200 °C": 60.0, "300 °C": 66.5, "400 °C": 72.8}, "paths": [{"whole_spin": "singlet", "tries": 200, "path": "The lowest found. A lower one may exist.", "stages": [{"saddle_between": "the reactants' complex and the products' complex, by descents in DFT", "imaginary_mode_cm-1": "1228i", "enthalpy_over_the_free_reactants_at_298_K_kJ_mol": {"ωB97M-V": 230.1, "PW6B95-D3(BJ)": 220.2, "PBE0-D3(BJ)": 220.1, "r²SCAN-D4": 200.1, "range": "30.0 kJ/mol, 14% of their mean size", "signs": "agree"}, "of_which_zero_point_kJ_mol": -12.8, "entropy_at_298_K_J_mol_K": -167.5, "parting": ["Mo–H 2.39 Å, order 0.35", "H–O 1.32 Å, order 0.27"], "forming": ["Mo–O 2.66 Å, order 0.31", "H–H 0.95 Å, order 0.59"], "other_bonds_between_the_two": ["Mo–H 2.42 Å, order 0.14"], "charge_on_the_first_reactants_atoms_e": 0.32, "structure_Å": "Mo 0.00 0.00 0.00; C 1.02 1.64 -1.26; H 1.68 2.39 -0.82; C 1.44 0.39 -1.77; H 2.46 0.00 -1.70; C 0.31 -0.34 -2.23; H 0.33 -1.33 -2.69; C -0.83 0.49 -2.00; H -1.85 0.26 -2.30; C -0.40 1.71 -1.38; H -1.02 2.56 -1.12; C -0.57 -1.36 1.81; H 0.18 -1.99 2.29; C -0.82 -0.01 2.15; H -0.38 0.54 2.97; C -1.78 0.50 1.21; H -2.24 1.49 1.24; C -2.11 -0.57 0.31; H -2.87 -0.54 -0.46; C -1.34 -1.73 0.68; H -1.36 -2.70 0.20; H 0.66 1.18 0.93; H 1.35 -1.97 0.09; C 3.12 1.38 2.45; H 3.40 1.48 3.51; H 2.18 1.94 2.29; H 3.90 1.83 1.83; C 2.93 -0.09 2.05; H 2.13 -0.52 2.71; C 4.21 -0.89 2.31; H 4.06 -1.95 2.04; H 4.51 -0.84 3.37; H 5.03 -0.50 1.69; O 2.56 -0.19 0.71; H 1.98 -1.33 0.39"}], "lowest_complexes_found": [{"what": "the reactants' complex", "enthalpy_over_the_free_reactants_at_298_K_kJ_mol": {"ωB97M-V": -31.9, "PW6B95-D3(BJ)": -30.0, "PBE0-D3(BJ)": -31.6, "r²SCAN-D4": -29.9, "range": "2.0 kJ/mol, 6% of their mean size", "signs": "agree"}, "entropy_at_298_K_J_mol_K": -167.9, "parting": ["Mo–H 1.68 Å, order 0.82", "H–O 0.98 Å, order 0.92"], "forming": ["Mo–O 3.70 Å, order 0.00", "H–H 1.93 Å, order 0.04"], "charge_on_the_first_reactants_atoms_e": 0.05}]}], "rates": {"°C": [100, 200, 300, 400], "log10_rate_constant_cm3_per_molecule_and_s": {"ωB97M-V": [-47.0, -40.3, -35.9, -32.8], "PW6B95-D3(BJ)": [-45.6, -39.3, -35.0, -32.0], "PBE0-D3(BJ)": [-45.6, -39.3, -35.0, -32.0], "r²SCAN-D4": [-42.8, -37.0, -33.2, -30.5], "range": [4.2, 3.3, 2.7, 2.3]}, "ωB97M-V_log10_chance_per_collision": [-37.5, -30.9, -26.5, -23.4], "ωB97M-V_limited_at_300_°C_by": "a saddle", "ωB97M-V_tunnelling_factor_at_the_highest_saddle": [3.2, 1.9, 1.5, 1.4]}, "run_times": ["search over shapes, conformers and spins, with the learned potential OrbMol-v2, 3 runs (2 to 23 atoms): 12 to 127 s each on 4 vCPUs (AMD EPYC, Intel Xeon).", "ωB97X-D3(BJ) relaxations and vibrations, and single points in four functionals, in PySCF (23 atoms): 2,501 s on 8 vCPUs (AMD EPYC).", "ωB97X-D3(BJ) relaxations and vibrations, and single points in four functionals, in PySCF, 2 runs (2 to 12 atoms): 8 to 201 s each on 4 vCPUs (AMD EPYC).", "search over shapes, conformers and spins, with the learned potential OrbMol-v2 (33 atoms): 356 s on 16 vCPUs (AMD EPYC).", "ωB97X-D3(BJ) relaxations and vibrations, and single points in four functionals, in PySCF (33 atoms): 5,145 s on 16 vCPUs (AMD EPYC).", "search for a reaction's path, with the learned potential OrbMol-v2, 2 runs (35 atoms): 2,944 to 4,652 s each on 16 vCPUs (AMD EPYC).", "ωB97X-D3(BJ) saddle search and vibrations, and single points in four functionals, in PySCF (35 atoms): 10,628 s on 16 vCPUs (Intel Xeon).", "ωB97X-D3(BJ) relaxation of a complex, its vibrations, and single points in four functionals, in PySCF (35 atoms): 4,981 s on 16 vCPUs (AMD EPYC)."]}